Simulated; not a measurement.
{"reaction": "ScCp2Cl + CH3OH → Sc(CH3O)Cp2 + HCl", "what": "Protolysis in the gas: the CH3O of CH3OH takes the place of Cl on Sc, and that leaves with its H.", "abbreviations": {"Cp": "cyclopentadienyl, C5H5"}, "about": "One reaction of two uncharged molecules in the gas. The first is a precursor for atomic layer or chemical vapour deposition, a fragment of one or the product of its earlier exchanges, and the other a co-reactant, etchant, by-product or radical that it may meet. Such reactions run where doses overlap, and are only analogues of those on a surface. The reaction was listed by rule, so the same pair may react faster in another way, and its molecules may never have been made. Each is taken as a monomer, though some, such as BH3 and many of Al's, dimerise. Formulas show which atoms are joined, and no multiple bonds.", "method": {"program": "PySCF 2.15.1, in Gaussian basis sets with density fitting. Elements beyond Kr have scalar-relativistic core potentials, and lighter ones no relativity.", "search": "The learned potential OrbMol-v2 searched each molecule's shapes, conformers and spins. It sought the path from random guesses with the bonds half made, and by drawing the free molecules together, and followed each saddle down on both sides. Isomers of one complex are taken to interconvert freely.", "structures": "The lowest few forms of each molecule and the lowest path's saddles were relaxed in ωB97X-D3(BJ), in def2-TZVP with def2-SVP on C and H. So were that path's intermediates, and the reactants' complex and the deepest one where the potential binds them by over 34 kJ/mol, in one whole spin. That functional also gave the harmonic vibrations (by finite differences), the dipoles, the Mayer bond orders and the Hirshfeld charges, whose free atoms are spherical, spin-restricted Hartree–Fock ones.", "energies": "Single points on those structures in def2-TZVPD, with no counterpoise correction. ωB97M-V is the main method, and each molecule has the spin that is lowest in it. Open shells are unrestricted, and so is a singlet saddle, pair's complex or molecule with a partly filled d shell, where ωB97X-D3(BJ) finds that lower. Those states were tested for stability only in that functional, from which the others start. The d⁰ molecules of Cr, Ru and Os were tested too, unless a doubt says otherwise, but are taken as open shells only where all four functionals prefer that by 8 kJ/mol or more, since exact exchange favours it. Other singlet molecules are restricted and untested. r²SCAN has no exact exchange, and usually puts barriers too low. Spin–orbit coupling is left out, but for the levels of free O, OH and halogen atoms, which are from separate first-order PBE0 runs in our DFT code.", "thermal_terms": "Ideal gases at 1 bar, of rigid rotors with unscaled harmonic vibrations, each in one conformer. The entropy of modes under about 100 cm⁻¹ is damped by Grimme's formula. All the methods share these terms.", "rates": "Transition-state theory from the free reactants over each saddle, with Eckart's tunnelling. That is in series with their meeting, as hard spheres 5 Å across, and with the products' parting, by detailed balance with such a meeting (or for a single product, with its falling apart at kT/h). They're forward rates, in the limit of high pressure, with any complex in a steady state. An error of 10 kJ/mol changes one eightfold at 300 °C. The shared entropies' error can be tenfold too, and isn't in the spread."}, "known_errors": ["Against measurements on small molecules, ωB97M-V missed three of our five marks. Its reaction enthalpies are off by 7 kJ/mol on average (8%) in 27 cases with no transition metal, which passed, and by 20 (24%) in 14 with one, which missed. Its 16 rates of abstraction are off threefold on average, which passed. Its 12 other rates are off twentyfold, and their changes between like cases by 106%, which missed. The worst are its only two of transition metals: Ti(NMe2)4 with NH3 is ten million times too slow, for no known reason, and Fe(CO)4 with H2, which changes spin, 20,000 times too fast. Its 20 activation energies are off by 7 kJ/mol (42%), which missed. In that order CCSD(T), which lacks that Ti case, is off by 6%, 16%, elevenfold, eightfold and 21%. Four more cases have no calculated rate. Nearly all the rates are of silanes and germanes, and none is of Mo, W, Ru, Rh or Ir, nor of an exchange between centres, a silylation, an addition to an oxo or a transfer of O.", "In 47 random cases with a rate, most of them small, a separate search from other random starts gave one over ten times higher in 1 (2%), by 300,000 times, and over ten times lower in 2.", "DFT refines only the potential's lowest saddle for a stage, unless that fails. "], "molecules": {"ScCp2Cl": {"spin": "singlet", "reacting_bonds": ["Sc–Cl 2.37 Å, order 1.00"], "charges_e": ["Sc +0.44"], "dipole_D": 3.62, "symmetry_number": 1}, "CH3OH": {"spin": "singlet", "reacting_bonds": ["H–O 0.96 Å, order 0.98"], "dipole_D": 1.78, "symmetry_number": 1}, "Sc(CH3O)Cp2": {"spin": "singlet", "reacting_bonds": ["Sc–O 1.90 Å, order 0.91"], "charges_e": ["Sc +0.49"], "dipole_D": 0.74, "symmetry_number": 1}, "HCl": {"spin": "singlet", "reacting_bonds": ["H–Cl 1.28 Å, order 0.99"], "dipole_D": 1.26, "symmetry_number": 1}}, "reaction_enthalpy_at_298_K_kJ_mol": {"ωB97M-V": 52.1, "PW6B95-D3(BJ)": 53.3, "PBE0-D3(BJ)": 56.0, "r²SCAN-D4": 47.8, "range": "8.2 kJ/mol, 16% of their mean size", "signs": "agree"}, "of_which_zero_point_kJ_mol": -13.0, "ωB97M-V_reaction_free_energy_at_1_bar_kJ_mol": {"100 °C": 60.7, "200 °C": 63.2, "300 °C": 65.7, "400 °C": 68.1}, "paths": [{"whole_spin": "singlet", "tries": 76, "path": "The lowest found. A lower one may exist.", "stages": [{"no_barrier": "On the potential the free products can fall together into the reactants' complex with no barrier. ωB97X-D3(BJ) single points at 23 places on that approach, from +5 to -155 kJ/mol over those molecules in their lowest spins, show none over 4 kJ/mol, though one between two of them wouldn't show, and that functional and basis tend to bind more than ωB97M-V does."}], "lowest_complexes_found": [{"what": "the reactants' complex", "enthalpy_over_the_free_reactants_at_298_K_kJ_mol": {"ωB97M-V": -80.7, "PW6B95-D3(BJ)": -77.9, "PBE0-D3(BJ)": -75.0, "r²SCAN-D4": -79.3, "range": "5.7 kJ/mol, 7% of their mean size", "signs": "agree"}, "entropy_at_298_K_J_mol_K": -172.8, "parting": ["Sc–Cl 2.45 Å, order 0.88", "H–O 0.97 Å, order 0.89"], "forming": ["Sc–O 2.28 Å, order 0.33", "H–Cl 2.32 Å, order 0.07"], "charge_on_the_first_reactants_atoms_e": -0.18}]}], "rates": {"no_saddle": "The methods enter only by the reaction's free energy, so their agreement says nothing of the rate's error.", "°C": [100, 200, 300, 400], "log10_rate_constant_cm3_per_molecule_and_s": {"ωB97M-V": [-17.9, -16.3, -15.3, -14.6], "PW6B95-D3(BJ)": [-18.1, -16.5, -15.4, -14.6], "PBE0-D3(BJ)": [-18.4, -16.8, -15.7, -14.9], "r²SCAN-D4": [-17.3, -15.9, -14.9, -14.2], "range": [1.1, 0.9, 0.8, 0.7]}, "ωB97M-V_log10_chance_per_collision": [-8.5, -7.0, -6.0, -5.3], "ωB97M-V_limited_at_300_°C_by": "the products' parting, so this is only a ceiling, and the need to line up can make the real rate far lower"}, "run_times": ["search over shapes, conformers and spins, with the learned potential OrbMol-v2, 3 runs (2 to 22 atoms): 10 to 123 s each on 4 vCPUs (AMD EPYC).", "ωB97X-D3(BJ) relaxations and vibrations, and single points in four functionals, in PySCF, 2 runs (22 to 26 atoms): 3,565 to 4,480 s each on 8 vCPUs (AMD EPYC).", "ωB97X-D3(BJ) relaxations and vibrations, and single points in four functionals, in PySCF, 2 runs (2 to 6 atoms): 8 to 31 s each on 4 vCPUs (AMD EPYC).", "search over shapes, conformers and spins, with the learned potential OrbMol-v2 (26 atoms): 305 s on 16 vCPUs (AMD EPYC).", "search for a reaction's path, with the learned potential OrbMol-v2 (28 atoms): 958 s on 16 vCPUs (Intel Xeon).", "ωB97X-D3(BJ) single points along a path, in PySCF (28 atoms): 619 s on 16 vCPUs (Intel Xeon).", "ωB97X-D3(BJ) relaxation of a complex, its vibrations, and single points in four functionals, in PySCF (28 atoms): 2,804 s on 16 vCPUs (AMD EPYC)."]}